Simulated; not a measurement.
{"material": "Fm-3m Co₂FeAl(100) on Pm-3m KMgF₃(100)", "family": "metals on semiconductors and insulators", "design": {"substrate": "KMgF3", "film": "Co2FeAl", "fit": 1}, "method": "One abrupt interface between two stoichiometric slabs in vacuum, at 0 K, with the film strained to the substrate. Indices are on the axes of each space group's standard setting. Each crystal was relaxed beforehand in r²SCAN+rVV10 in VASP. The learned potential PET-MAD ranked its faces and endings, and with D3 chose the arrangement, and but for magnetic metals and some other magnets set the film's thinning and inner displacements and each slab's far face, which DFT holds as they are. r²SCAN+rVV10 in our DFT code (PAW, 480 eV, dipole correction) relaxed up to 6 Å on each side of the interface, and the same atoms of each slab alone, for up to three pairs of endings. The values are those of the pair with the highest work of separation less the cost of its two cuts, which is the potential's less what the bare slabs gain in DFT. Band edges are those of the unstrained bulk crystals in HSE06, plus any spin–orbit shift from r²SCAN in VASP, lined up by the atoms' potentials in each slab's middle, and followed to the interface along any field there.", "check_against_measurements": {"summary": "The barriers were compared with published measurements on 249 pairs, whatever face was measured and with a pair's two barriers related by its measured gap, and were 0.45 eV off for electrons and 0.53 for holes (root mean square), with the largest misses on wide gaps. Their differences between two substrates under one metal beat predicting none, though for electrons only narrowly without the gaps of over 5 eV, but those between two metals on one substrate didn't: they were 0.44 eV off against 0.38, though 70% of those measured at 0.2 eV or more had the right sign. The works were compared with those of 62 pairs, mostly from liquid drops on ceramics or glass and then raised by 28% (the median by which the solid metals' calculated surface energies exceed their liquids' measured surface tensions), and were 0.76 J/m² too high on average, most of all on nitrides, SiC and diamond, and their differences were worse than predicting none (1.04 against 0.54 J/m²). The dipole is unchecked. Where two metals' barriers were calculated to differ by 0.65 eV or more, the measured difference was typically a third of that, so a ranking of metals is the calculation's, and may not hold in real contacts. The 25 electron barriers that were calculated at 0.6 eV or less, with 1.5 eV or more for holes, were 0.5 eV too low on average. About a fifth of the library was added after this comparison: most of its magnets, ordered alloys and semimetals, every crystal of over 24 atoms, and those with Pr, Nd or a noble gas. Eleven electron barriers with those metals, seven of them Cr's, were then 0.77 eV off, or 0.43 without Cr on BN, which was 2.2 eV too low. Three more were stopped unfinished.", "properties": {"electron barrier": {"bar": "missed, with an error in a change of substrate of 0.63 eV, against a bar of 0.40 and 1.31 for predicting no change", "least_change_taken_as_resolved": "0.65 eV"}, "hole barrier": {"bar": "missed, with an error in a change of substrate of 0.80 eV, against a bar of 0.40 and 1.71 for predicting no change", "least_change_taken_as_resolved": "0.8 eV"}}, "failed": {"a barrier's change between two metals on one substrate": "an error of 0.44 eV, against a bar of 0.40 and 0.38 for predicting no change", "work of separation": "an error in a change of 1.04 J/m², against a bar of 0.45 and 0.54 for predicting no change"}}, "known_limit": "Against measurements of liquid metals on crystals with a gap, this method's works of separation did worse than predicting no change. They are those of ideal, clean faces, and can be many times the measured ones, above all on diamond, SiC and nitrides.", "warnings": ["Nothing tests how far the two crystals would react in time, or whether this interface could be grown. Other faces, endings or oxygen contents can give very different values."], "substrate": {"formula": "KMgF3", "space_group": "Pm-3m", "lattice_lengths_A": [3.95, 3.95, 3.95], "face": "(100)", "cells_in_the_ending": 1, "outer_planes_before_relaxing": "MgF₂, KF at 2.0 Å", "on_the_relaxed_bare_face": "each element's outermost atom lies at a depth of 0.0 Å for F, 0.1 Å for Mg and 2.0 Å for K", "hse06_gap_eV": 9.8, "r2scan_rvv10_gap_without_spin_orbit_coupling_eV": 8.41, "spin_orbit_coupling_included": false, "bare_ionisation_energy_eV": 9.42, "bare_electron_affinity_eV": -0.38}, "film": {"formula": "Co2FeAl", "space_group": "Fm-3m", "lattice_lengths_A": [5.644, 5.644, 5.644], "face": "(100)", "cells_in_the_ending": 1, "outer_planes_before_relaxing": "Co₂, FeAl at 1.4 Å, Co₂ at 2.8 Å", "on_the_relaxed_bare_face": "each element's outermost atom lies at a depth of 0.0 Å for Co, 1.5 Å for Al and 1.6 Å for Fe", "note": "The lattice lengths are the unstrained crystal's, and the bare levels the strained film's.", "bare_work_function_eV": 4.21}, "fit": "1 cell of Co₂FeAl(100) on 1 of KMgF₃(100), with [01-1] along [010], in 15.6 Å² and 45 atoms; the film is strained by −1.0% and −1.0% in the plane and +1.1% along its normal", "values": {"electron_barrier_eV": 3.2, "hole_barrier_eV": 6.6, "work_of_separation_J_per_m2": 1.11, "shortest_distance_across_A": 2.2, "interface_dipole_eV": 1.39}, "standard_errors": {}, "definitions": {"electron_barrier_eV": "The substrate's conduction edge less the Fermi level.", "hole_barrier_eV": "The Fermi level less the substrate's valence edge.", "work_of_separation_J_per_m2": "The energy to part the interface into two relaxed slabs, with the film still strained.", "shortest_distance_across_A": "The shortest distance between an atom of the substrate and one of the film.", "interface_dipole_eV": "How far joining raises the film's levels against the substrate's, from where a common vacuum level puts them."}, "search": ["the learned potential PET-MAD, with D3's dispersion, relaxed 32 placings of 4 pairs of endings, and has a work of separation of 0.97 J/m² for this one", "KMgF₃ ends, before relaxing and in one cell of its face, in MgF₂, KF at 2.0 Å", "Co₂FeAl ends, before relaxing and in one cell of its face, in Co₂, FeAl at 1.4 Å, Co₂ at 2.8 Å", "the potential has no spin, and was given Ni in place of Co and Cr in place of Fe", "in the search, ferromagnetic Co₂FeAl kept its bulk's structure throughout"], "other_endings": ["in the same DFT with Co₂FeAl ending in FeAl, Co₂ at 1.4 Å, FeAl at 2.8 Å, which ranks 0.46 J/m² behind: electron barrier 2.25 eV, hole barrier 7.55 eV, dipole +2.25 eV and work of separation 0.65 J/m², with a bare work function of 4.11 eV for Co₂FeAl and Al–F nearest across (its joined cell's furthest atom, of F, moved 0.11 Å)", "in the same DFT with KMgF₃ ending in KF, MgF₂ at 2.0 Å, which ranks 0.83 J/m² behind: electron barrier 4.97 eV, hole barrier 4.83 eV, dipole +0.94 eV and work of separation 0.28 J/m², with a bare ionisation energy of 8.10 eV for KMgF₃ and Co–F nearest across (its joined cell's furthest atom, of Co, moved 0.12 Å)"], "bonding": "shortest distance across 2.20 Å (Co–F, the film's atom first); contacts within 1.17 times their covalent radii and 0.7 Å of both atoms' shortest: none", "structure": {"cell_A": [[3.95, 0.0, 0.0], [0.0, 3.95, 0.0], [0.0, 0.0, 46.08]], "symbols": "K F Mg F F K F Mg F F K F Mg F F K F Mg F F K F Mg F F Fe Al Co Co Fe Al Co Co Fe Al Co Co Fe Al Co Co Fe Al Co Co", "substrate_atoms": 25, "positions_from_the_learned_potential_A": [[3.95, 3.95, 6.69], [1.97, 1.98, 6.62], [1.97, 1.97, 8.6], [3.95, 1.97, 8.61], [1.97, 3.95, 8.61], [3.95, 3.95, 10.6], [1.97, 1.97, 10.59], [1.98, 1.98, 12.58], [0.0, 1.98, 12.58], [1.98, 0.0, 12.58], [0.0, 0.0, 14.55], [1.98, 1.98, 14.55], [1.98, 1.98, 16.53], [0.0, 1.98, 16.53], [1.98, 0.0, 16.53], [0.0, 0.0, 18.5], [1.98, 1.98, 18.5], [1.98, 1.97, 20.47], [0.0, 1.97, 20.51], [1.98, 3.95, 20.51], [0.0, 3.95, 22.44], [1.98, 1.98, 22.49], [1.98, 1.98, 24.45], [0.0, 1.97, 24.44], [1.98, 0.0, 24.44], [1.98, 1.98, 39.46], [0.0, 0.01, 39.46], [1.98, 0.01, 38.03], [0.0, 1.98, 38.03], [0.0, 0.01, 36.61], [1.98, 1.98, 36.61], [0.0, 1.98, 35.18], [1.98, 0.01, 35.18], [1.98, 1.98, 33.75], [0.0, 0.01, 33.75], [1.98, 0.01, 32.33], [0.0, 1.98, 32.33], [0.0, 0.01, 30.9], [1.98, 1.98, 30.9], [0.0, 1.98, 29.47], [1.98, 0.01, 29.47], [1.98, 1.98, 28.05], [0.0, 0.01, 28.05], [1.98, 0.01, 26.62], [0.0, 1.98, 26.62]], "relaxed_positions_A": [[3.95, 3.95, 6.69], [1.97, 1.98, 6.62], [1.97, 1.97, 8.6], [3.95, 1.97, 8.61], [1.97, 3.95, 8.61], [3.95, 3.95, 10.6], [1.97, 1.97, 10.59], [1.98, 1.98, 12.58], [0.0, 1.98, 12.58], [1.98, 0.0, 12.58], [0.0, 0.0, 14.55], [1.98, 1.98, 14.55], [1.98, 1.98, 16.53], [0.0, 1.98, 16.53], [1.98, 0.0, 16.53], [0.0, 0.0, 18.5], [1.98, 1.98, 18.5], [1.98, 1.98, 20.48], [0.0, 1.98, 20.48], [1.98, 3.95, 20.48], [0.0, 3.95, 22.46], [1.98, 1.98, 22.45], [1.98, 1.98, 24.42], [0.0, 1.98, 24.38], [1.98, 0.0, 24.38], [1.98, 1.98, 39.56], [0.0, 0.0, 39.56], [1.98, 0.0, 38.13], [0.0, 1.98, 38.13], [0.0, 0.0, 36.71], [1.98, 1.98, 36.71], [0.0, 1.98, 35.28], [1.98, 0.0, 35.28], [1.98, 1.98, 33.85], [0.0, 0.0, 33.85], [1.98, 0.0, 32.43], [0.0, 1.98, 32.43], [0.0, 0.0, 31.0], [1.98, 1.98, 31.01], [0.0, 1.98, 29.55], [1.98, 0.0, 29.55], [1.98, 1.98, 28.15], [0.0, 0.0, 28.11], [1.98, 0.0, 26.59], [0.0, 1.98, 26.59]], "largest_force_eV_per_A": 0.014}, "run_times": ["structure search with the learned potential PET-MAD and D3 (45 atoms): 88 s on 16 vCPUs (AMD EPYC).", "r²SCAN+rVV10 potentials and edges of a bulk crystal in our DFT code (5 atoms): 4 s on 16 vCPUs (AMD EPYC).", "HSE06 band edges of a bulk crystal in our DFT code (5 atoms): 8 s on 16 vCPUs (Intel Xeon).", "r²SCAN+rVV10 relaxation of a slab in our DFT code (45 atoms): 1,579 s on 16 vCPUs (Intel Xeon).", "r²SCAN+rVV10 single point of a slab in our DFT code, 7 runs (20 to 45 atoms): 19 to 169 s each on 16 vCPUs (AMD EPYC).", "r²SCAN+rVV10 relaxation of a slab in our DFT code, 6 runs (20 to 45 atoms): 32 to 296 s each on 16 vCPUs (AMD EPYC, Intel Xeon)."]}